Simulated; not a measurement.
{"material": "Pnma TiSi(110) on P4/nmm CaHCl(001)", "family": "metals on semiconductors and insulators", "design": {"substrate": "CaHCl", "film": "TiSi", "fit": 1}, "method": "One abrupt interface between two stoichiometric slabs in vacuum, at 0 K, with the film strained to the substrate. Each crystal was relaxed beforehand in r²SCAN+rVV10 in VASP. The learned potential PET-MAD ranked its faces and endings, and with D3 chose the arrangement, and but for a ferromagnet set the film's thinning and inner displacements and each slab's far face, which DFT holds as they are. r²SCAN+rVV10 in our DFT code (PAW, 480 eV, dipole correction) relaxed up to 6 Å on each side of the interface, and the same atoms of each slab alone, for up to three pairs of endings. The values are those of the pair with the highest work of separation less what its two cuts cost in the potential. Band edges are those of the unstrained bulk crystals in HSE06, plus any spin–orbit shift from r²SCAN in VASP, lined up by the atoms' potentials in each slab's middle, and followed to the interface along any field there.", "check_against_measurements": {"summary": "The barriers were compared with published measurements on 249 pairs, whatever face was measured and with a pair's two barriers related by its measured gap, and were 0.45 eV off for electrons and 0.53 for holes (root mean square), with the largest misses on wide gaps. Their differences between two substrates under one metal beat predicting none, though for electrons only narrowly without the gaps of over 5 eV, but those between two metals on one substrate didn't: they were 0.44 eV off against 0.38, though 70% of those measured at 0.2 eV or more had the right sign. The works were compared with those of 62 pairs, mostly from liquid drops on ceramics or glass and then raised by 28% (the median by which the solid metals' calculated surface energies exceed their liquids' measured surface tensions), and were 0.76 J/m² too high on average, most of all on nitrides, SiC and diamond, and their differences were worse than predicting none (1.04 against 0.54 J/m²). The dipole is unchecked. Where two metals' barriers were calculated to differ by 0.65 eV or more, the measured difference was typically a third of that, so a ranking of metals is the calculation's, and may not hold in real contacts. The 25 electron barriers that were calculated at 0.6 eV or less, with 1.5 eV or more for holes, were 0.5 eV too low on average. About a fifth of the library was added after this comparison: most of its magnets, ordered alloys and semimetals, every crystal of over 24 atoms, and those with Pr, Nd or a noble gas. Eleven electron barriers with those metals, seven of them Cr's, were then 0.77 eV off, or 0.43 without Cr on BN, which was 2.2 eV too low. Three more were stopped unfinished.", "properties": {"electron barrier": {"bar": "missed, with an error in a change of substrate of 0.63 eV, against a bar of 0.40 and 1.31 for predicting no change", "least_change_taken_as_resolved": "0.65 eV"}, "hole barrier": {"bar": "missed, with an error in a change of substrate of 0.80 eV, against a bar of 0.40 and 1.71 for predicting no change", "least_change_taken_as_resolved": "0.8 eV"}}, "failed": {"a barrier's change between two metals on one substrate": "an error of 0.44 eV, against a bar of 0.40 and 0.38 for predicting no change", "work of separation": "an error in a change of 1.04 J/m², against a bar of 0.45 and 0.54 for predicting no change"}}, "known_limit": "Against measurements of liquid metals on crystals with a gap, this method's works of separation did worse than predicting no change. They are those of ideal, clean faces, and can be many times the measured ones, above all on diamond, SiC and nitrides. Where a line on other endings gives only their values, their warnings weren't printed. Such an ending may have a field, charge in its bands, next to no gap or rearranged atoms, as about half of those in a test of junctions did.", "warnings": ["Nothing tests whether the two crystals would react, or whether this interface could be grown. Other faces, endings or oxygen contents can give very different values."], "substrate": {"formula": "CaHCl", "space_group": "P4/nmm", "lattice_lengths_A": [3.808, 3.808, 6.808], "face": "(001)", "cells_in_the_ending": 1, "outer_planes_before_relaxing": "Cl, Ca at 1.1 Å, H₂ at 2.4 Å", "hse06_gap_eV": 4.92, "spin_orbit_coupling_included": false, "bare_ionisation_energy_eV": 7.13, "bare_electron_affinity_eV": 2.21}, "film": {"formula": "TiSi", "space_group": "Pnma", "lattice_lengths_A": [6.5, 3.627, 4.988], "face": "(110)", "cells_in_the_ending": 1, "outer_planes_before_relaxing": "Ti, Si₂ at 0.6 Å, Ti at 1.1 Å, Ti at 1.6 Å", "bare_work_function_eV": 4.15}, "fit": "3 cells of TiSi(110) on 8 of CaHCl(001), with [1-10] along [100], in 116.0 Å² and 240 atoms; the film is strained by +2.3% and +1.8% in the plane and −0.7% along its normal", "values": {"electron_barrier_eV": 1.48, "hole_barrier_eV": 3.44, "work_of_separation_J_per_m2": 0.38, "shortest_distance_across_A": 2.55, "interface_dipole_eV": 0.46}, "standard_errors": {}, "definitions": {"electron_barrier_eV": "The substrate's conduction edge less the Fermi level.", "hole_barrier_eV": "The Fermi level less the substrate's valence edge.", "work_of_separation_J_per_m2": "The energy to part the interface into two relaxed slabs, with the film still strained.", "shortest_distance_across_A": "The shortest distance between an atom of the substrate and one of the film.", "interface_dipole_eV": "How far joining raises the film's levels against the substrate's, from where a common vacuum level puts them."}, "search": ["the learned potential PET-MAD, with D3's dispersion, relaxed 32 placings of 2 pairs of endings, and has a work of separation of 0.43 J/m² for this one", "CaHCl ends, before relaxing and in one cell of its face, in Cl, Ca at 1.1 Å, H₂ at 2.4 Å", "TiSi ends, before relaxing and in one cell of its face, in Ti, Si₂ at 0.6 Å, Ti at 1.1 Å, Ti at 1.6 Å"], "other_endings": ["in the same DFT with TiSi ending in Si, Ti at 0.4 Å, Ti at 0.9 Å, Si₂ at 1.4 Å, which ranks 0.06 J/m² behind: electron barrier 1.53 eV, hole barrier 3.39 eV, dipole +0.65 eV and work of separation 0.37 J/m²"], "bonding": "shortest distance across 2.55 Å (Ti–Cl, the film's atom first); contacts within 1.17 times their covalent radii and 0.7 Å of both atoms' shortest: Ti–Cl 2.6 per nm² at 2.55–2.66 Å", "structure": {"cell_A": [[7.615, 0.0, 0.0], [0.0, 15.231, 0.0], [0.0, 0.0, 46.08]], "symbols": "Cl Ca H H Ca Cl Cl Ca H H Ca Cl Cl Ca H H Ca Cl Cl Ca H H Ca Cl Cl Ca H H Ca Cl Cl Ca H H Ca Cl Cl Ca H H Ca Cl Cl Ca H H Ca Cl Cl Ca H H Ca Cl Cl Ca H H Ca Cl Cl Ca H H Ca Cl Cl Ca H H Ca Cl Cl Ca H H Ca Cl Cl Ca H H Ca Cl Cl Ca H H Ca Cl Cl Ca H H Ca Cl Cl Ca H H Ca Cl Cl Ca H H Ca Cl Cl Ca H H Ca Cl Cl Ca H H Ca Cl Cl Ca H H Ca Cl Cl Ca H H Ca Cl Cl Ca H H Ca Cl Cl Ca H H Ca Cl Ti Si Si Ti Ti Si Si Ti Ti Si Si Ti Ti Si Si Ti Ti Si Si Ti Ti Si Si Ti Ti Si Si Ti Ti Si Si Ti Ti Si Si Ti Ti Si Si Ti Ti Si Si Ti Ti Si Si Ti Ti Si Si Ti Ti Si Si Ti Ti Si Si Ti Ti Si Si Ti Ti Si Si Ti Ti Si Si Ti Ti Si Si Ti Ti Si Si Ti Ti Si Si Ti Ti Si Si Ti Ti Si Si Ti Ti Si Si Ti", "substrate_atoms": 144, "positions_from_the_learned_potential_A": [[1.91, 0.01, 6.79], [0.0, 1.91, 7.93], [7.61, 0.0, 9.24], [1.9, 1.91, 9.24], [1.9, 0.0, 10.56], [0.0, 1.9, 11.62], [1.9, 0.0, 13.66], [0.0, 1.9, 14.72], [0.0, 0.0, 16.04], [1.9, 1.9, 16.04], [1.9, 0.0, 17.36], [0.0, 1.9, 18.42], [1.9, 0.0, 20.47], [7.62, 1.9, 21.51], [7.61, 0.03, 22.96], [1.9, 1.89, 22.84], [1.95, 0.04, 24.26], [0.08, 2.22, 25.3], [1.91, 3.81, 6.79], [0.0, 5.71, 7.93], [7.61, 3.81, 9.24], [1.9, 5.71, 9.24], [1.9, 3.81, 10.56], [0.0, 5.71, 11.62], [1.9, 3.81, 13.66], [0.0, 5.71, 14.72], [0.0, 3.81, 16.04], [1.9, 5.71, 16.04], [1.9, 3.81, 17.36], [0.0, 5.71, 18.42], [1.9, 3.81, 20.47], [7.6, 5.71, 21.51], [7.61, 3.78, 22.77], [1.93, 5.71, 22.73], [1.95, 3.86, 24.03], [7.57, 5.73, 24.94], [1.91, 7.62, 6.79], [0.0, 9.52, 7.93], [7.61, 7.62, 9.24], [1.9, 9.52, 9.24], [1.9, 7.62, 10.56], [0.0, 9.52, 11.62], [1.9, 7.62, 13.66], [0.0, 9.52, 14.72], [0.0, 7.62, 16.04], [1.9, 9.52, 16.04], [1.9, 7.62, 17.36], [0.0, 9.52, 18.42], [1.9, 7.62, 20.47], [7.62, 9.53, 21.49], [7.61, 7.64, 22.75], [1.9, 9.54, 22.82], [1.95, 7.57, 23.98], [0.08, 9.19, 25.29], [1.91, 11.43, 6.79], [0.0, 13.33, 7.93], [7.61, 11.42, 9.24], [1.9, 13.33, 9.24], [1.9, 11.43, 10.56], [0.0, 13.33, 11.62], [1.9, 11.42, 13.66], [0.0, 13.33, 14.72], [0.0, 11.42, 16.04], [1.9, 13.33, 16.04], [1.9, 11.42, 17.36], [0.0, 13.33, 18.42], [1.9, 11.42, 20.47], [0.01, 13.33, 21.57], [7.61, 11.39, 22.95], [1.89, 13.33, 22.89], [1.94, 11.37, 24.25], [0.04, 13.31, 25.26], [5.71, 0.01, 6.79], [3.81, 1.91, 7.93], [3.81, 0.0, 9.24], [5.71, 1.91, 9.24], [5.71, 0.0, 10.56], [3.81, 1.9, 11.62], [5.71, 0.0, 13.66], [3.81, 1.9, 14.72], [3.81, 0.0, 16.04], [5.71, 1.9, 16.04], [5.71, 0.0, 17.36], [3.81, 1.9, 18.42], [5.71, 0.0, 20.47], [3.81, 1.89, 21.52], [3.81, 15.23, 22.87], [5.73, 1.88, 22.87], [5.66, 0.02, 24.23], [3.82, 1.94, 25.23], [5.71, 3.81, 6.79], [3.81, 5.71, 7.93], [3.81, 3.81, 9.24], [5.71, 5.71, 9.24], [5.71, 3.81, 10.56], [3.81, 5.71, 11.62], [5.71, 3.81, 13.66], [3.81, 5.71, 14.72], [3.81, 3.81, 16.04], [5.71, 5.71, 16.04], [5.71, 3.81, 17.36], [3.81, 5.71, 18.42], [5.71, 3.81, 20.47], [3.82, 5.71, 21.44], [3.82, 3.8, 22.77], [5.67, 5.71, 22.75], [5.68, 3.85, 24.11], [3.8, 5.73, 25.18], [5.71, 7.62, 6.79], [3.81, 9.52, 7.93], [3.81, 7.62, 9.24], [5.71, 9.52, 9.24], [5.71, 7.62, 10.56], [3.81, 9.52, 11.62], [5.71, 7.62, 13.66], [3.81, 9.52, 14.72], [3.81, 7.62, 16.04], [5.71, 9.52, 16.04], [5.71, 7.62, 17.36], [3.81, 9.52, 18.42], [5.71, 7.62, 20.47], [3.81, 9.53, 21.5], [3.82, 7.62, 22.74], [5.73, 9.54, 22.86], [5.68, 7.58, 24.07], [3.82, 9.47, 25.19], [5.71, 11.43, 6.79], [3.81, 13.33, 7.93], [3.81, 11.42, 9.24], [5.71, 13.33, 9.24], [5.71, 11.43, 10.56], [3.81, 13.33, 11.62], [5.71, 11.42, 13.66], [3.81, 13.33, 14.72], [3.81, 11.42, 16.04], [5.71, 13.33, 16.04], [5.71, 11.42, 17.36], [3.81, 13.33, 18.42], [5.71, 11.42, 20.47], [3.8, 13.33, 21.56], [3.81, 11.42, 22.86], [5.72, 13.33, 22.91], [5.66, 11.4, 24.21], [3.79, 13.29, 25.26], [4.19, 2.09, 39.29], [3.37, 4.63, 39.26], [6.67, 1.89, 39.01], [5.88, 4.53, 38.38], [1.23, 0.72, 37.96], [0.5, 3.31, 37.79], [3.71, 0.78, 37.27], [2.95, 3.25, 36.92], [5.89, 1.97, 36.45], [5.12, 4.39, 36.01], [0.76, 1.91, 35.78], [0.0, 4.51, 35.38], [2.91, 0.71, 34.86], [2.15, 3.35, 34.49], [5.42, 0.81, 34.21], [4.65, 3.26, 33.8], [7.6, 1.96, 33.32], [6.82, 4.4, 32.94], [2.48, 1.88, 32.63], [1.71, 4.5, 32.25], [4.63, 0.7, 31.75], [3.87, 3.32, 31.34], [7.14, 0.81, 31.13], [6.36, 3.24, 30.68], [1.67, 1.96, 30.19], [0.9, 4.43, 29.83], [4.14, 1.91, 29.34], [3.38, 4.51, 29.16], [6.39, 0.71, 28.78], [5.55, 3.38, 28.12], [1.3, 0.58, 27.89], [0.37, 3.12, 27.77], [4.19, 7.16, 39.29], [3.37, 9.7, 39.26], [6.67, 6.96, 39.01], [5.88, 9.61, 38.38], [1.23, 5.79, 37.96], [0.5, 8.39, 37.79], [3.71, 5.86, 37.27], [2.95, 8.33, 36.92], [5.89, 7.04, 36.45], [5.12, 9.47, 36.01], [0.76, 6.98, 35.78], [0.0, 9.59, 35.38], [2.91, 5.79, 34.86], [2.15, 8.42, 34.49], [5.42, 5.89, 34.21], [4.65, 8.34, 33.8], [7.6, 7.04, 33.32], [6.82, 9.48, 32.95], [2.48, 6.95, 32.63], [1.72, 9.58, 32.25], [4.63, 5.78, 31.75], [3.87, 8.39, 31.34], [7.14, 5.89, 31.12], [6.37, 8.32, 30.68], [1.67, 7.05, 30.19], [0.91, 9.52, 29.82], [4.14, 6.98, 29.35], [3.39, 9.59, 29.16], [6.39, 5.8, 28.76], [5.57, 8.43, 28.13], [1.27, 5.71, 27.89], [0.38, 8.31, 27.73], [4.19, 12.24, 39.29], [3.37, 14.78, 39.26], [6.67, 12.04, 39.01], [5.88, 14.69, 38.38], [1.23, 10.87, 37.96], [0.5, 13.47, 37.79], [3.71, 10.93, 37.27], [2.95, 13.4, 36.92], [5.89, 12.12, 36.45], [5.12, 14.55, 36.01], [0.76, 12.06, 35.78], [0.0, 14.67, 35.38], [2.91, 10.86, 34.86], [2.15, 13.5, 34.49], [5.42, 10.96, 34.21], [4.65, 13.42, 33.8], [7.6, 12.12, 33.32], [6.82, 14.56, 32.95], [2.48, 12.03, 32.64], [1.72, 14.66, 32.26], [4.63, 10.86, 31.75], [3.87, 13.47, 31.36], [7.14, 10.96, 31.13], [6.36, 13.39, 30.7], [1.68, 12.12, 30.23], [0.91, 14.57, 29.84], [4.12, 12.06, 29.35], [3.39, 14.66, 29.19], [6.38, 10.89, 28.78], [5.56, 13.52, 28.17], [1.3, 10.87, 27.9], [0.37, 13.31, 27.76]], "relaxed_positions_A": [[1.91, 0.01, 6.79], [0.0, 1.91, 7.93], [7.61, 0.0, 9.24], [1.9, 1.91, 9.24], [1.9, 0.0, 10.56], [0.0, 1.9, 11.62], [1.9, 0.0, 13.66], [0.0, 1.9, 14.72], [0.0, 0.0, 16.04], [1.9, 1.9, 16.04], [1.9, 0.0, 17.36], [0.0, 1.9, 18.42], [1.9, 0.0, 20.47], [7.62, 1.9, 21.52], [7.62, 0.03, 22.95], [1.91, 1.89, 22.84], [1.96, 0.04, 24.23], [0.1, 2.22, 25.31], [1.91, 3.81, 6.79], [0.0, 5.71, 7.93], [7.61, 3.81, 9.24], [1.9, 5.71, 9.24], [1.9, 3.81, 10.56], [0.0, 5.71, 11.62], [1.9, 3.81, 13.66], [0.0, 5.71, 14.72], [0.0, 3.81, 16.04], [1.9, 5.71, 16.04], [1.9, 3.81, 17.36], [0.0, 5.71, 18.42], [1.9, 3.81, 20.47], [7.61, 5.71, 21.52], [7.62, 3.78, 22.77], [1.95, 5.7, 22.72], [1.96, 3.87, 24.04], [7.59, 5.73, 24.93], [1.91, 7.62, 6.79], [0.0, 9.52, 7.93], [7.61, 7.62, 9.24], [1.9, 9.52, 9.24], [1.9, 7.62, 10.56], [0.0, 9.52, 11.62], [1.9, 7.62, 13.66], [0.0, 9.52, 14.72], [0.0, 7.62, 16.04], [1.9, 9.52, 16.04], [1.9, 7.62, 17.36], [0.0, 9.52, 18.42], [1.9, 7.62, 20.47], [7.62, 9.52, 21.49], [7.62, 7.64, 22.74], [1.91, 9.53, 22.8], [1.96, 7.57, 23.98], [0.1, 9.2, 25.28], [1.91, 11.43, 6.79], [0.0, 13.33, 7.93], [7.61, 11.42, 9.24], [1.9, 13.33, 9.24], [1.9, 11.43, 10.56], [0.0, 13.33, 11.62], [1.9, 11.42, 13.66], [0.0, 13.33, 14.72], [0.0, 11.42, 16.04], [1.9, 13.33, 16.04], [1.9, 11.42, 17.36], [0.0, 13.33, 18.42], [1.9, 11.42, 20.47], [0.01, 13.33, 21.56], [7.62, 11.39, 22.92], [1.9, 13.33, 22.87], [1.96, 11.37, 24.19], [0.08, 13.3, 25.28], [5.71, 0.01, 6.79], [3.81, 1.91, 7.93], [3.81, 0.0, 9.24], [5.71, 1.91, 9.24], [5.71, 0.0, 10.56], [3.81, 1.9, 11.62], [5.71, 0.0, 13.66], [3.81, 1.9, 14.72], [3.81, 0.0, 16.04], [5.71, 1.9, 16.04], [5.71, 0.0, 17.36], [3.81, 1.9, 18.42], [5.71, 0.0, 20.47], [3.82, 1.9, 21.53], [3.82, 15.23, 22.86], [5.74, 1.89, 22.87], [5.68, 0.02, 24.21], [3.83, 1.93, 25.24], [5.71, 3.81, 6.79], [3.81, 5.71, 7.93], [3.81, 3.81, 9.24], [5.71, 5.71, 9.24], [5.71, 3.81, 10.56], [3.81, 5.71, 11.62], [5.71, 3.81, 13.66], [3.81, 5.71, 14.72], [3.81, 3.81, 16.04], [5.71, 5.71, 16.04], [5.71, 3.81, 17.36], [3.81, 5.71, 18.42], [5.71, 3.81, 20.47], [3.82, 5.71, 21.44], [3.83, 3.8, 22.77], [5.67, 5.7, 22.74], [5.69, 3.85, 24.1], [3.82, 5.74, 25.17], [5.71, 7.62, 6.79], [3.81, 9.52, 7.93], [3.81, 7.62, 9.24], [5.71, 9.52, 9.24], [5.71, 7.62, 10.56], [3.81, 9.52, 11.62], [5.71, 7.62, 13.66], [3.81, 9.52, 14.72], [3.81, 7.62, 16.04], [5.71, 9.52, 16.04], [5.71, 7.62, 17.36], [3.81, 9.52, 18.42], [5.71, 7.62, 20.47], [3.82, 9.53, 21.5], [3.83, 7.62, 22.74], [5.75, 9.53, 22.83], [5.69, 7.58, 24.06], [3.83, 9.48, 25.17], [5.71, 11.43, 6.79], [3.81, 13.33, 7.93], [3.81, 11.42, 9.24], [5.71, 13.33, 9.24], [5.71, 11.43, 10.56], [3.81, 13.33, 11.62], [5.71, 11.42, 13.66], [3.81, 13.33, 14.72], [3.81, 11.42, 16.04], [5.71, 13.33, 16.04], [5.71, 11.42, 17.36], [3.81, 13.33, 18.42], [5.71, 11.42, 20.47], [3.81, 13.33, 21.56], [3.82, 11.42, 22.83], [5.74, 13.33, 22.89], [5.68, 11.39, 24.17], [3.8, 13.29, 25.22], [4.13, 2.08, 39.37], [3.31, 4.62, 39.34], [6.61, 1.88, 39.09], [5.82, 4.53, 38.46], [1.17, 0.71, 38.04], [0.44, 3.31, 37.87], [3.65, 0.77, 37.35], [2.9, 3.24, 37.0], [5.83, 1.96, 36.53], [5.06, 4.39, 36.09], [0.7, 1.9, 35.86], [-0.06, 4.51, 35.46], [2.85, 0.71, 34.94], [2.09, 3.34, 34.57], [5.36, 0.8, 34.29], [4.59, 3.26, 33.88], [7.54, 1.96, 33.41], [6.76, 4.41, 33.01], [2.44, 1.88, 32.69], [1.67, 4.5, 32.31], [4.59, 0.7, 31.82], [3.84, 3.31, 31.4], [7.12, 0.81, 31.2], [6.33, 3.25, 30.74], [1.66, 1.97, 30.23], [0.88, 4.44, 29.89], [4.11, 1.91, 29.39], [3.36, 4.53, 29.22], [6.37, 0.7, 28.83], [5.54, 3.39, 28.2], [1.25, 0.6, 27.96], [0.35, 3.12, 27.81], [4.13, 7.16, 39.37], [3.31, 9.7, 39.34], [6.61, 6.96, 39.09], [5.82, 9.6, 38.46], [1.17, 5.79, 38.04], [0.44, 8.38, 37.87], [3.65, 5.85, 37.35], [2.9, 8.32, 37.0], [5.83, 7.04, 36.53], [5.06, 9.47, 36.09], [0.7, 6.98, 35.86], [-0.06, 9.58, 35.46], [2.85, 5.78, 34.94], [2.09, 8.42, 34.57], [5.36, 5.88, 34.29], [4.59, 8.33, 33.88], [7.54, 7.03, 33.41], [6.77, 9.48, 33.02], [2.43, 6.95, 32.69], [1.67, 9.58, 32.31], [4.59, 5.77, 31.81], [3.84, 8.38, 31.41], [7.12, 5.88, 31.19], [6.34, 8.32, 30.75], [1.66, 7.06, 30.23], [0.89, 9.53, 29.89], [4.11, 6.99, 29.39], [3.37, 9.61, 29.23], [6.37, 5.8, 28.81], [5.54, 8.46, 28.21], [1.23, 5.71, 27.93], [0.35, 8.33, 27.78], [4.13, 12.24, 39.37], [3.31, 14.78, 39.34], [6.61, 12.04, 39.09], [5.82, 14.68, 38.46], [1.17, 10.87, 38.04], [0.44, 13.46, 37.87], [3.65, 10.93, 37.35], [2.9, 13.4, 37.0], [5.83, 12.12, 36.53], [5.06, 14.54, 36.09], [0.7, 12.05, 35.86], [-0.06, 14.66, 35.46], [2.85, 10.86, 34.94], [2.09, 13.49, 34.57], [5.36, 10.96, 34.29], [4.59, 13.41, 33.88], [7.54, 12.11, 33.41], [6.77, 14.56, 33.02], [2.44, 12.02, 32.7], [1.68, 14.66, 32.32], [4.6, 10.85, 31.82], [3.84, 13.46, 31.42], [7.12, 10.96, 31.2], [6.33, 13.4, 30.76], [1.66, 12.14, 30.26], [0.89, 14.58, 29.91], [4.11, 12.07, 29.4], [3.37, 14.68, 29.25], [6.37, 10.88, 28.83], [5.54, 13.54, 28.22], [1.27, 10.86, 27.97], [0.36, 13.33, 27.81]], "largest_force_eV_per_A": 0.015}, "run_times": ["structure search with the learned potential PET-MAD and D3 (240 atoms): 479 s on 16 vCPUs (AMD EPYC).", "r²SCAN+rVV10 potentials and edges of a bulk crystal in our DFT code (6 atoms): 4 s on 16 vCPUs (AMD EPYC).", "HSE06 band edges of a bulk crystal in our DFT code (6 atoms): 6 s on 16 vCPUs (AMD EPYC).", "r²SCAN+rVV10 relaxation of a slab in our DFT code, 5 runs (96 to 240 atoms): 62 to 915 s each on 16 vCPUs (AMD EPYC, Intel Xeon).", "r²SCAN+rVV10 single point of a slab in our DFT code, 5 runs (96 to 240 atoms): 37 to 302 s each on 16 vCPUs (AMD EPYC, Intel Xeon)."]}